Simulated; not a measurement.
{"material": "P4/mbm YB₄(110) on R-3m CdCl₂(0001)", "family": "metals on semiconductors and insulators", "design": {"substrate": "CdCl2", "film": "YB4", "fit": 1}, "method": "One abrupt interface between two stoichiometric slabs in vacuum, at 0 K, with the film strained to the substrate. Indices are on the axes of each space group's standard setting. Each crystal was relaxed beforehand in r²SCAN+rVV10 in VASP. The learned potential PET-MAD ranked its faces and endings, and with D3 chose the arrangement, and but for magnetic metals and some other magnets set the film's thinning and inner displacements and each slab's far face, which DFT holds as they are. r²SCAN+rVV10 in our DFT code (PAW, 480 eV, dipole correction) relaxed up to 6 Å on each side of the interface, and the same atoms of each slab alone, for up to three pairs of endings. The values are those of the pair with the highest work of separation less the cost of its two cuts, which is the potential's less what the bare slabs gain in DFT. Band edges are those of the unstrained bulk crystals in HSE06, plus any spin–orbit shift from r²SCAN in VASP, lined up by the atoms' potentials in each slab's middle, and followed to the interface along any field there.", "check_against_measurements": {"summary": "The barriers were compared with published measurements on 249 pairs, whatever face was measured and with a pair's two barriers related by its measured gap, and were 0.45 eV off for electrons and 0.53 for holes (root mean square), with the largest misses on wide gaps. Their differences between two substrates under one metal beat predicting none, though for electrons only narrowly without the gaps of over 5 eV, but those between two metals on one substrate didn't: they were 0.44 eV off against 0.38, though 70% of those measured at 0.2 eV or more had the right sign. The works were compared with those of 62 pairs, mostly from liquid drops on ceramics or glass and then raised by 28% (the median by which the solid metals' calculated surface energies exceed their liquids' measured surface tensions), and were 0.76 J/m² too high on average, most of all on nitrides, SiC and diamond, and their differences were worse than predicting none (1.04 against 0.54 J/m²). The dipole is unchecked. Where two metals' barriers were calculated to differ by 0.65 eV or more, the measured difference was typically a third of that, so a ranking of metals is the calculation's, and may not hold in real contacts. The 25 electron barriers that were calculated at 0.6 eV or less, with 1.5 eV or more for holes, were 0.5 eV too low on average. About a fifth of the library was added after this comparison: most of its magnets, ordered alloys and semimetals, every crystal of over 24 atoms, and those with Pr, Nd or a noble gas. Eleven electron barriers with those metals, seven of them Cr's, were then 0.77 eV off, or 0.43 without Cr on BN, which was 2.2 eV too low. Three more were stopped unfinished.", "properties": {"electron barrier": {"bar": "missed, with an error in a change of substrate of 0.63 eV, against a bar of 0.40 and 1.31 for predicting no change", "least_change_taken_as_resolved": "0.65 eV"}, "hole barrier": {"bar": "missed, with an error in a change of substrate of 0.80 eV, against a bar of 0.40 and 1.71 for predicting no change", "least_change_taken_as_resolved": "0.8 eV"}}, "failed": {"a barrier's change between two metals on one substrate": "an error of 0.44 eV, against a bar of 0.40 and 0.38 for predicting no change", "work of separation": "an error in a change of 1.04 J/m², against a bar of 0.45 and 0.54 for predicting no change"}}, "known_limit": "Against measurements of liquid metals on crystals with a gap, this method's works of separation did worse than predicting no change. They are those of ideal, clean faces, and can be many times the measured ones, above all on diamond, SiC and nitrides. Our DFT code often warns that a k-mesh, which is shifted off Γ, lacks the crystal's symmetry. For 107 bulk crystals with that warning, the HSE06 gaps were within 0.1 eV of VASP's. Its effect on the slabs is untested.", "warnings": ["Nothing tests how far the two crystals would react in time, or whether this interface could be grown. Other faces, endings or oxygen contents can give very different values."], "caution": "Some of these results are doubtful; see the notes after them.", "substrate": {"formula": "CdCl2", "space_group": "R-3m", "lattice_lengths_A": [3.84, 3.84, 17.376], "face": "(0001)", "cells_in_the_ending": 1, "outer_planes_before_relaxing": "Cl, Cd at 1.4 Å, Cl at 2.9 Å", "on_the_relaxed_bare_face": "each element's outermost atom lies at a depth of 0.0 Å for Cl and 1.4 Å for Cd", "hse06_gap_eV": 4.86, "r2scan_rvv10_gap_without_spin_orbit_coupling_eV": 4.06, "spin_orbit_coupling_included": true, "bare_ionisation_energy_eV": 8.77, "bare_electron_affinity_eV": 3.91}, "film": {"formula": "YB4", "space_group": "P4/mbm", "lattice_lengths_A": [7.096, 7.096, 4.013], "face": "(110)", "cells_in_the_ending": 1, "outer_planes_before_relaxing": "Y₂B₂, B at 0.9 Å, B₂ at 1.4 Å, YB₂ at 1.8 Å", "on_the_relaxed_bare_face": "each element's outermost atom lies at a depth of 0.0 Å for Y and 0.0 Å for B", "note": "The lattice lengths are the unstrained crystal's, and the bare levels the strained film's.", "bare_work_function_eV": 2.96}, "fit": "2 cells of YB₄(110) on 6 of CdCl₂(0001), with [001] along [1-210], in 76.6 Å² and 192 atoms; the film is strained by −0.6% and −4.3% in the plane and +0.8% along its normal", "values": {"electron_barrier_eV": 0.26, "hole_barrier_eV": 4.6, "work_of_separation_J_per_m2": 0.71, "shortest_distance_across_A": 2.75, "interface_dipole_eV": -1.21}, "standard_errors": {"electron_barrier_eV": 0.2, "hole_barrier_eV": 0.2, "interface_dipole_eV": 0.2}, "definitions": {"electron_barrier_eV": "The substrate's conduction edge less the Fermi level.", "hole_barrier_eV": "The Fermi level less the substrate's valence edge.", "work_of_separation_J_per_m2": "The energy to part the interface into two relaxed slabs, with the film still strained.", "shortest_distance_across_A": "The shortest distance between an atom of the substrate and one of the film.", "interface_dipole_eV": "How far joining raises the film's levels against the substrate's, from where a common vacuum level puts them.", "standard_errors": "Rough allowances for tied endings, a field in a slab, charge in r²SCAN's bands or a semimetal's gap on the k-mesh. They aren't statistical, and leave out the method's own error."}, "search": ["the learned potential PET-MAD, with D3's dispersion, relaxed 32 placings of 2 pairs of endings, and has a work of separation of 0.80 J/m² for this one", "CdCl₂ ends, before relaxing and in one cell of its face, in Cl, Cd at 1.4 Å, Cl at 2.9 Å", "YB₄ ends, before relaxing and in one cell of its face, in Y₂B₂, B at 0.9 Å, B₂ at 1.4 Å, YB₂ at 1.8 Å"], "other_endings": ["in the same DFT with YB₄ ending in B, B₂ at 0.6 Å, YB₂ at 0.9 Å, B₄ at 1.6 Å, which ranks 0.33 J/m² behind: electron barrier 0.51 eV, hole barrier 4.35 eV, dipole +0.44 eV and work of separation 0.34 J/m², with a bare work function of 4.86 eV for YB₄ and Y–Cl nearest across (its joined cell's furthest atom, of B, moved 0.45 Å)"], "bonding": "shortest distance across 2.75 Å (Y–Cl, the film's atom first); contacts within 1.17 times their covalent radii and 0.7 Å of both atoms' shortest: Y–Cl 7.8 per nm² at 2.75–3.33 Å, Y–Cd 2.6 per nm² at 3.17–3.24 Å", "structure": {"cell_A": [[3.84, 0.0, 0.0], [0.0, 19.954, 0.0], [0.0, 0.0, 50.4]], "symbols": "Cl Cd Cl Cl Cd Cl Cl Cd Cl Cl Cd Cl Cl Cd Cl Cl Cd Cl Cl Cd Cl Cl Cd Cl Cl Cd Cl Cl Cd Cl Cl Cd Cl Cl Cd Cl Cl Cd Cl Cl Cd Cl Cl Cd Cl Cl Cd Cl Cl Cd Cl Cl Cd Cl Cl Cd Cl Cl Cd Cl Cl Cd Cl Cl Cd Cl Cl Cd Cl Cl Cd Cl B B B B B Y B B B B Y B B B B B Y Y B B B B B B B Y B B B B Y B B B B B Y Y B B B B B B B Y B B B B Y B B B B B Y Y B B B B B B B Y B B B B Y B B B B B Y Y B B B B B B B Y B B B B Y B B B B B Y Y B B B B B B B Y B B B B Y B B B B B Y Y B B", "substrate_atoms": 72, "positions_from_the_learned_potential_A": [[1.92, 1.11, 6.76], [1.92, 3.32, 8.2], [3.84, 2.22, 9.64], [1.92, 3.33, 12.6], [3.84, 2.22, 14.04], [1.92, 1.11, 15.48], [3.84, 2.22, 18.39], [1.92, 1.11, 19.83], [1.92, 3.33, 21.27], [1.92, 0.96, 23.96], [3.84, 0.01, 25.42], [3.82, 2.25, 26.67], [3.84, 4.43, 6.76], [3.84, 6.65, 8.2], [1.92, 5.54, 9.64], [3.84, 6.65, 12.6], [1.92, 5.54, 14.04], [3.84, 4.43, 15.48], [1.92, 5.54, 18.39], [3.84, 4.43, 19.83], [3.84, 6.65, 21.27], [3.83, 4.6, 24.09], [1.91, 3.24, 25.17], [1.92, 5.41, 27.12], [1.92, 7.76, 6.76], [1.92, 9.98, 8.2], [3.84, 8.87, 9.64], [1.92, 9.98, 12.6], [3.84, 8.87, 14.04], [1.92, 7.76, 15.48], [3.84, 8.87, 18.39], [1.92, 7.76, 19.83], [1.92, 9.98, 21.27], [1.93, 7.79, 24.35], [0.0, 6.66, 25.71], [0.01, 8.83, 27.37], [3.84, 11.08, 6.76], [3.84, 13.3, 8.2], [1.92, 12.19, 9.64], [3.84, 13.3, 12.6], [1.92, 12.19, 14.04], [3.84, 11.09, 15.48], [1.92, 12.19, 18.39], [3.84, 11.09, 19.83], [3.84, 13.3, 21.27], [3.84, 11.04, 24.18], [1.92, 10.02, 25.58], [1.92, 12.14, 27.05], [1.92, 14.41, 6.76], [1.92, 16.63, 8.2], [3.84, 15.52, 9.64], [1.92, 16.63, 12.6], [3.84, 15.52, 14.04], [1.92, 14.41, 15.48], [3.84, 15.52, 18.39], [1.92, 14.41, 19.83], [1.92, 16.63, 21.27], [1.93, 14.4, 24.3], [0.0, 13.23, 25.63], [0.03, 15.42, 27.39], [3.84, 17.73, 6.76], [3.84, 19.95, 8.2], [1.92, 18.84, 9.64], [3.84, 19.95, 12.6], [1.92, 18.85, 14.04], [3.84, 17.74, 15.48], [1.92, 18.85, 18.39], [3.84, 17.74, 19.83], [3.84, 19.95, 21.27], [3.84, 17.66, 24.28], [1.92, 16.59, 25.69], [1.92, 18.92, 27.11], [3.78, 2.1, 43.64], [3.78, 5.35, 43.47], [3.77, 8.83, 43.47], [3.77, 3.61, 43.17], [3.78, 0.58, 43.17], [1.85, 7.08, 43.22], [1.07, 4.65, 42.43], [2.64, 4.65, 42.43], [2.64, 9.53, 42.44], [1.07, 9.53, 42.43], [1.85, 2.1, 41.77], [3.77, 5.68, 41.69], [3.77, 8.49, 41.69], [3.77, 3.95, 41.33], [3.77, 0.25, 41.33], [3.77, 7.08, 40.75], [1.86, 5.24, 39.92], [1.86, 8.93, 39.92], [3.78, 2.98, 39.9], [3.77, 1.22, 39.9], [3.77, 7.09, 39.0], [3.78, 0.28, 38.46], [3.78, 3.91, 38.46], [3.78, 8.52, 38.07], [3.78, 5.66, 38.07], [1.86, 2.1, 38.04], [1.07, 9.58, 37.37], [2.64, 9.58, 37.37], [2.64, 4.59, 37.37], [1.07, 4.59, 37.37], [1.86, 7.09, 36.69], [3.78, 0.67, 36.67], [3.78, 3.52, 36.67], [3.78, 8.9, 36.28], [3.78, 5.27, 36.28], [3.78, 2.1, 35.72], [1.86, 0.25, 34.84], [1.86, 3.94, 34.84], [3.77, 7.97, 34.84], [3.77, 6.21, 34.84], [3.78, 2.1, 33.95], [3.78, 5.28, 33.42], [3.78, 8.89, 33.4], [3.78, 3.54, 33.04], [3.78, 0.66, 33.05], [1.86, 7.09, 32.96], [1.08, 4.6, 32.33], [2.64, 4.6, 32.33], [2.64, 9.56, 32.3], [1.08, 9.56, 32.3], [1.86, 2.1, 31.72], [3.78, 5.68, 31.61], [3.78, 8.48, 31.58], [3.78, 3.95, 31.21], [3.77, 0.24, 31.22], [3.77, 7.07, 30.67], [1.86, 5.2, 29.88], [1.86, 8.95, 29.83], [3.77, 2.87, 30.0], [3.78, 1.32, 30.0], [3.78, 12.07, 43.64], [3.78, 15.32, 43.47], [3.77, 18.8, 43.47], [3.77, 13.59, 43.17], [3.78, 10.56, 43.17], [1.85, 17.06, 43.22], [1.07, 14.62, 42.43], [2.64, 14.62, 42.43], [2.64, 19.5, 42.44], [1.07, 19.5, 42.43], [1.85, 12.08, 41.77], [3.77, 15.66, 41.69], [3.77, 18.47, 41.69], [3.77, 13.92, 41.33], [3.77, 10.23, 41.33], [3.77, 17.06, 40.75], [1.86, 15.22, 39.92], [1.86, 18.9, 39.92], [3.78, 12.96, 39.9], [3.77, 11.19, 39.9], [3.77, 17.06, 39.0], [3.78, 10.26, 38.46], [3.78, 13.89, 38.46], [3.78, 18.49, 38.07], [3.78, 15.63, 38.07], [1.86, 12.08, 38.04], [1.07, 19.56, 37.37], [2.64, 19.56, 37.37], [2.64, 14.57, 37.37], [1.07, 14.57, 37.37], [1.86, 17.06, 36.69], [3.78, 10.65, 36.67], [3.78, 13.5, 36.67], [3.78, 18.88, 36.28], [3.78, 15.25, 36.28], [3.78, 12.07, 35.72], [1.86, 10.23, 34.83], [1.86, 13.91, 34.83], [3.77, 17.94, 34.85], [3.77, 16.18, 34.84], [3.78, 12.07, 33.93], [3.77, 15.26, 33.4], [3.78, 18.87, 33.42], [3.77, 13.52, 33.02], [3.78, 10.63, 33.02], [1.86, 17.06, 32.96], [1.07, 14.59, 32.31], [2.64, 14.59, 32.31], [2.64, 19.55, 32.33], [1.07, 19.55, 32.33], [1.86, 12.07, 31.7], [3.77, 15.67, 31.58], [3.77, 18.47, 31.62], [3.77, 13.95, 31.19], [3.78, 10.2, 31.18], [3.77, 17.08, 30.68], [1.85, 15.2, 29.84], [1.85, 18.95, 29.88], [3.78, 12.85, 30.0], [3.78, 11.31, 30.0]], "relaxed_positions_A": [[1.92, 1.11, 6.76], [1.92, 3.32, 8.2], [3.84, 2.22, 9.64], [1.92, 3.33, 12.6], [3.84, 2.22, 14.04], [1.92, 1.11, 15.48], [3.84, 2.22, 18.39], [1.92, 1.11, 19.83], [1.92, 3.33, 21.27], [1.92, 1.02, 24.0], [3.84, 0.09, 25.59], [3.84, 2.64, 26.64], [3.84, 4.43, 6.76], [3.84, 6.65, 8.2], [1.92, 5.54, 9.64], [3.84, 6.65, 12.6], [1.92, 5.54, 14.04], [3.84, 4.43, 15.48], [1.92, 5.54, 18.39], [3.84, 4.43, 19.83], [3.84, 6.65, 21.27], [3.84, 4.72, 23.98], [1.92, 3.34, 25.11], [1.91, 5.54, 27.1], [1.92, 7.76, 6.76], [1.92, 9.98, 8.2], [3.84, 8.87, 9.64], [1.92, 9.98, 12.6], [3.84, 8.87, 14.04], [1.92, 7.76, 15.48], [3.84, 8.87, 18.39], [1.92, 7.76, 19.83], [1.92, 9.98, 21.27], [1.92, 7.74, 24.24], [-0.0, 6.69, 25.71], [0.0, 8.8, 27.2], [3.84, 11.08, 6.76], [3.84, 13.3, 8.2], [1.92, 12.19, 9.64], [3.84, 13.3, 12.6], [1.92, 12.19, 14.04], [3.84, 11.09, 15.48], [1.92, 12.19, 18.39], [3.84, 11.09, 19.83], [3.84, 13.3, 21.27], [3.82, 11.02, 24.01], [1.9, 10.0, 25.39], [1.9, 11.87, 26.98], [1.92, 14.41, 6.76], [1.92, 16.63, 8.2], [3.84, 15.52, 9.64], [1.92, 16.63, 12.6], [3.84, 15.52, 14.04], [1.92, 14.41, 15.48], [3.84, 15.52, 18.39], [1.92, 14.41, 19.83], [1.92, 16.63, 21.27], [1.9, 14.41, 24.45], [-0.02, 13.25, 25.59], [-0.05, 14.56, 27.85], [3.84, 17.73, 6.76], [3.84, 19.95, 8.2], [1.92, 18.84, 9.64], [3.84, 19.95, 12.6], [1.92, 18.85, 14.04], [3.84, 17.74, 15.48], [1.92, 18.85, 18.39], [3.84, 17.74, 19.83], [3.84, 19.95, 21.27], [3.81, 17.63, 25.11], [1.88, 17.03, 27.19], [1.92, 20.05, 27.42], [3.78, 2.06, 43.68], [3.78, 5.31, 43.5], [3.78, 8.79, 43.51], [3.78, 3.58, 43.21], [3.78, 0.55, 43.21], [1.86, 7.05, 43.25], [1.08, 4.61, 42.47], [2.64, 4.61, 42.47], [2.64, 9.49, 42.47], [1.08, 9.49, 42.47], [1.86, 2.07, 41.81], [3.78, 5.64, 41.73], [3.78, 8.46, 41.73], [3.78, 3.91, 41.36], [3.78, 0.21, 41.36], [3.78, 7.05, 40.79], [1.86, 5.21, 39.96], [1.86, 8.89, 39.96], [3.78, 2.95, 39.94], [3.78, 1.18, 39.94], [3.78, 7.05, 39.04], [3.78, 0.25, 38.49], [3.78, 3.88, 38.49], [3.78, 8.48, 38.1], [3.78, 5.62, 38.1], [1.86, 2.06, 38.08], [1.08, 9.55, 37.4], [2.65, 9.55, 37.4], [2.65, 4.56, 37.4], [1.08, 4.56, 37.4], [1.86, 7.05, 36.73], [3.78, 0.64, 36.71], [3.78, 3.49, 36.71], [3.78, 8.87, 36.32], [3.78, 5.24, 36.31], [3.78, 2.06, 35.76], [1.86, 0.2, 34.86], [1.86, 3.93, 34.86], [3.78, 7.92, 34.89], [3.78, 6.18, 34.89], [3.78, 2.07, 34.0], [3.78, 5.24, 33.46], [3.78, 8.86, 33.45], [3.78, 3.51, 33.1], [3.78, 0.63, 33.08], [1.86, 7.06, 33.01], [1.08, 4.57, 32.36], [2.64, 4.57, 32.36], [2.64, 9.53, 32.35], [1.08, 9.53, 32.35], [1.86, 2.08, 31.74], [3.78, 5.66, 31.64], [3.78, 8.45, 31.63], [3.78, 3.94, 31.23], [3.78, 0.2, 31.21], [3.78, 7.05, 30.71], [1.86, 5.19, 29.92], [1.86, 8.95, 29.88], [3.78, 2.87, 30.02], [3.78, 1.34, 30.06], [3.78, 12.04, 43.68], [3.78, 15.29, 43.5], [3.78, 18.77, 43.51], [3.78, 13.56, 43.21], [3.78, 10.52, 43.21], [1.86, 17.03, 43.25], [1.08, 14.59, 42.47], [2.64, 14.59, 42.47], [2.64, 19.47, 42.47], [1.08, 19.47, 42.47], [1.86, 12.04, 41.81], [3.78, 15.62, 41.73], [3.78, 18.43, 41.73], [3.78, 13.89, 41.36], [3.78, 10.19, 41.36], [3.78, 17.03, 40.79], [1.86, 15.18, 39.96], [1.86, 18.87, 39.96], [3.78, 12.92, 39.94], [3.78, 11.16, 39.94], [3.78, 17.03, 39.04], [3.78, 10.22, 38.49], [3.78, 13.86, 38.49], [3.78, 18.46, 38.1], [3.78, 15.6, 38.1], [1.86, 12.04, 38.08], [1.08, 19.52, 37.4], [2.65, 19.52, 37.4], [2.65, 14.53, 37.4], [1.08, 14.53, 37.4], [1.86, 17.03, 36.73], [3.78, 10.61, 36.71], [3.78, 13.47, 36.71], [3.78, 18.84, 36.32], [3.78, 15.21, 36.31], [3.78, 12.04, 35.76], [1.86, 10.17, 34.85], [1.86, 13.9, 34.86], [3.78, 17.9, 34.88], [3.78, 16.15, 34.88], [3.78, 12.03, 34.0], [3.78, 15.2, 33.45], [3.78, 18.86, 33.45], [3.78, 13.47, 33.06], [3.78, 10.58, 33.09], [1.86, 17.03, 32.98], [1.08, 14.55, 32.35], [2.64, 14.55, 32.35], [2.64, 19.52, 32.35], [1.08, 19.52, 32.35], [1.86, 12.01, 31.73], [3.78, 15.62, 31.64], [3.78, 18.44, 31.65], [3.78, 13.9, 31.22], [3.78, 10.16, 31.23], [3.78, 17.03, 30.79], [1.86, 15.24, 29.81], [1.86, 18.84, 29.88], [3.78, 12.73, 30.1], [3.78, 11.2, 30.0]], "largest_force_eV_per_A": 0.054}, "notes_on_the_results": {"warnings": ["The Fermi level has reached r²SCAN's own conduction band, whose carriers hold it back, so the barriers are less sure. The edges are read just behind the relaxed atoms.", "The joined cell has rearranged, moving an atom of Cd in CdCl₂ by 1.6 Å, and another search could end elsewhere."]}, "run_times": ["structure search with the learned potential PET-MAD and D3 (192 atoms): 354 s on 16 vCPUs (Intel Xeon).", "r²SCAN+rVV10 potentials and edges of a bulk crystal in our DFT code (3 atoms): 5 s on 16 vCPUs (AMD EPYC).", "HSE06 band edges of a bulk crystal in our DFT code (3 atoms): 5 s on 16 vCPUs (AMD EPYC).", "r²SCAN+rVV10 relaxation of a slab in our DFT code, 6 runs (72 to 192 atoms): 43 to 3,733 s each on 16 vCPUs (AMD EPYC, Intel Xeon).", "r²SCAN+rVV10 single point of a slab in our DFT code, 5 runs (72 to 192 atoms): 39 to 740 s each on 16 vCPUs (AMD EPYC, Intel Xeon)."]}